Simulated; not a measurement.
{"title": "Diffusion of Cd through hexagonal VN, as an interstitial", "series": ["Cd in conducting nitrides, between the sites", "Guests in hexagonal VN, between the sites"], "method": "Plane-wave PAW DFT in our DFT code, in a neutral periodic cell of the ideal crystal, of fixed size, at 0 K, with no zero-point energy or spin–orbit coupling. The learned potential PET-OMat-S 1.0 proposed starting structures, and gives none of the values. r²SCAN relaxed them with quicker settings: a 2×2×2 k-mesh, a smearing of 0.2 eV, coarser grids, larger cores for a host's late metals, and plane waves that fade out around 390 eV. r²SCAN's energies are single points at those structures, on a 6×6×6 mesh (interpolated from a coarser one) with that cutoff at 510 eV and a search for lower electronic and magnetic states, and are extrapolated from a smearing of 0.1 eV to none. PBEsol, RPBE and optB86b-vdW gave single points on the coarse mesh, with spin only where r²SCAN has moments and with those structures stretched to each one's own lattice, and take r²SCAN's correction for the mesh.", "search": "The potential found 25 forms and tried 161 paths between them. r²SCAN then made 40 relaxations, screened the saddles that could matter by single points, and made 43 climbing-image elastic bands, from bent starts. No saddle's vibrations were calculated. The search lets the guest push out a host atom that stays near, but adds no other defect to the ideal crystal. This is diffusion through the perfect lattice, while in a real film grain boundaries are often much faster.", "definitions": "The migration barrier is the highest saddle of the lowest path found on which the guest can travel without end, over the defect's lowest form. The highest saddle over the guest's own element is the solution energy plus the barrier. The guest comes from hexagonal close-packed Cd. A relaxation volume is by how much the defect would swell the crystal at a fixed shape (which the bulk modulus also assumes), and directions are on the conventional cell's three axes.", "known_errors": "Interstitials' barriers in compounds haven't been checked against measurements. In tests, a final mesh 1.6 times as dense moved 9 barriers by 0.01 eV on average (0.4% of their size, and 0.03 eV at most), and 21 vacancies' formation energies by 0.03 eV on average (1.4% of their size, and 0.13 eV at most). Cells of twice the size moved 14 barriers by 0.09 eV on average (3.0% of their size, and 0.39 eV at most), and 12 vacancies' formation energies by 0.07 eV on average (2.3% of their size, and 0.29 eV at most). VASP in our DFT code's place moved 7 barriers by 0.01 eV on average (0.3% of their size, and 0.02 eV at most), and 4 vacancies' formation energies by 0.01 eV on average (0.3% of their size, and 0.02 eV at most). The search can miss a lower path or form. Of 53 routes that a test searched again, twice as hard and with other potentials, 4 ended with a saddle or a resting form over 0.1 eV lower, and 2 with one that much higher, by up to 23% of the barrier. ", "host": {"name": "hexagonal VN", "structure": "WC type", "space_group": "P-6m2 (187)", "r²SCAN lattice constants, Å": [2.728, 2.728, 2.633], "r²SCAN bulk modulus, GPa": 359, "supercell": "128 sites, at least 10.53 Å from their images", "formation energy, eV per atom": {"r²SCAN": -1.35, "PBEsol": -1.38, "RPBE": -0.97, "optB86b-vdW": -1.37}, "r²SCAN mean Bader charges, e": {"V": 1.49, "N": -1.49}, "r²SCAN chemical potentials, in eV from the pure elements'": {"V-rich": {"V": 0.0, "N": -2.71}, "N-rich": {"V": -2.71, "N": 0.0}}}, "values": {"migration barrier, eV": {"r²SCAN": 1.45, "PBEsol": 1.76, "RPBE": 1.59, "optB86b-vdW": 1.61}, "solution energy, eV": {"r²SCAN": 15.97, "PBEsol": 15.87, "RPBE": 15.16, "optB86b-vdW": 15.56}, "highest saddle over the guest's own element, eV": {"r²SCAN": 17.42, "PBEsol": 17.63, "RPBE": 16.75, "optB86b-vdW": 17.18}, "directions": "That barrier is for travel within the (0 0 1) plane or any equivalent.", "migration barrier in all three dimensions (an upper bound), eV": {"r²SCAN": 1.74, "PBEsol": 1.81, "RPBE": 1.75, "optB86b-vdW": 1.75}, "agreement": "r²SCAN, PBEsol, RPBE and optB86b-vdW put the migration barrier from 1.45 to 1.76 eV, a spread of 21% of r²SCAN's value."}, "rates": {"about": "Each is log₁₀ of a rate in s⁻¹, as ν exp(−E/kT) with that functional's energy. ν is 2.9 THz, the frequency in a sine-shaped well of the limiting hop's r²SCAN height, length and mass. That leaves out the entropy and the number of equivalent hops, which can add two or more decades, and an error of 0.1 eV is 0.75 decades at 400 °C.", "one interstitial's passages over the highest saddle": {"100 °C": {"r²SCAN": -7.2, "PBEsol": -11.3, "RPBE": -9.0, "optB86b-vdW": -9.4}, "400 °C": {"r²SCAN": 1.6, "PBEsol": -0.7, "RPBE": 0.6, "optB86b-vdW": 0.4}, "800 °C": {"r²SCAN": 5.6, "PBEsol": 4.2, "RPBE": 5.0, "optB86b-vdW": 4.9}}}, "the lowest form, in r²SCAN": {"form": "The guest is on a site of V, 0.41 Å from its centre. Empty or shared site: V (3.0 Å from the guest). An atom of V (2.2 Å from the guest) lies off the sites, 1.88 Å from an atom of N. An atom of V (4.1 Å from the guest) lies off the sites, 1.77 Å from an atom of N.", "guest's nearest atoms' distances, Å": {"N": [2.07, 2.07, 2.07, 2.54, 2.54, 2.56], "V": [2.17, 2.32]}, "guest's Bader charge, e": 0.62, "guest's Bader volume, Å³": 11.8, "guest's moment, μB": 0.0, "relaxation volume, Å³": 28.1, "atoms around the guest (x y z from it, Å)": "N 1.55 -0.90 1.04; N -1.55 -0.90 1.04; N 0.00 1.77 1.07; V 0.00 0.04 -2.17; V 0.00 -0.01 2.32; N 1.56 -0.92 -1.77; N -1.56 -0.92 -1.78; N 0.00 1.87 -1.75; V -2.77 -0.02 -0.42; V 2.77 -0.02 -0.42; V -1.37 2.42 -0.40; V 1.37 2.42 -0.40; V 1.40 -2.40 -0.41; V -1.40 -2.40 -0.41; N -2.73 1.57 0.91; N 2.73 1.57 0.91; N 0.00 -3.16 0.89"}, "the highest saddle, in r²SCAN": {"on a hop in which": "the guest moves 2.14 Å, an atom of V moves 1.76 Å and an atom of V moves 1.76 Å", "guest's nearest atoms' distances, Å": {"N": [1.94, 2.06, 2.33, 2.33, 2.51, 2.51], "V": [2.2, 2.2, 2.37]}, "guest's Bader charge, e": 0.78, "guest's Bader volume, Å³": 10.7, "guest's moment, μB": -0.01, "relaxation volume, Å³": 27.4, "atoms around the guest (x y z from it, Å)": "N -1.07 0.62 -1.49; N -0.98 0.57 1.72; V -1.06 -1.90 0.32; V 1.11 1.87 0.32; N 1.95 0.51 -1.17; N 0.54 -1.95 -1.17; V 2.04 -1.18 0.18; N 0.55 -1.91 1.54; N 1.93 0.48 1.54; V -2.28 1.32 0.16; V 0.49 1.32 -2.49; V -0.90 -1.08 -2.49; V 0.49 1.30 2.83; V -0.88 -1.07 2.83; N 0.52 2.93 -1.20; N -2.28 -1.91 -1.20; V 1.88 -1.08 -2.46; N 0.43 2.97 1.63; N -2.36 -1.86 1.64"}, "path": {"about": "Energies here are r²SCAN's with the quicker settings, over form A, which is the lowest with the final ones. These hops can be repeated without end, and each round advances the guest by 2.36 Å along [1 2 0] on average.", "forms": {"A": {"energy, eV": 0.0, "form": "The guest is on a site of V, 0.41 Å from its centre. Empty or shared site: V (3.0 Å from the guest). An atom of V (2.2 Å from the guest) lies off the sites, 1.88 Å from an atom of N. An atom of V (4.1 Å from the guest) lies off the sites, 1.77 Å from an atom of N."}, "B": {"energy, eV": 0.07, "form": "The guest is on a site of V, 0.08 Å from its centre. An atom of V (2.5 Å from the guest) lies off the sites, 1.73 Å from an atom of N."}, "C": {"energy, eV": 0.63, "form": "The guest is on a site of V, 0.44 Å from its centre. Empty or shared site: V (3.2 Å from the guest). An atom of V (2.2 Å from the guest) lies off the sites, 1.74 Å from an atom of V. An atom of V (4.0 Å from the guest) lies off the sites, 1.74 Å from an atom of V."}, "D": {"energy, eV": 0.08, "form": "The guest is on a site of V, 0.4 Å from its centre. An atom of V (2.2 Å from the guest) lies off the sites, 1.7 Å from an atom of N."}}, "hops": [{"from": "B", "to": "C", "in which": "an atom of V moves 1.32 Å", "top, eV": 1.19}, {"from": "C", "to": "D", "in which": "an atom of V moves 1.3 Å", "top, eV": 0.91}, {"from": "D", "to": "D", "in which": "the guest moves 2.14 Å, an atom of V moves 1.76 Å and an atom of V moves 1.76 Å", "top, eV": 1.5}, {"from": "D", "to": "D", "in which": "an atom of V moves 0.48 Å", "top, eV": 0.21}, {"from": "D", "to": "C", "in which": "an atom of V moves 1.3 Å", "top, eV": 0.91}, {"from": "C", "to": "B", "in which": "an atom of V moves 1.32 Å", "top, eV": 1.19}]}, "run_times": ["r²SCAN relaxation of the perfect supercell, in our DFT code (128 atoms): 50 s on 16 vCPUs (AMD EPYC).", "r²SCAN single points at the full cutoff, on the fine mesh with a search for lower electronic states, and on the coarse mesh, in our DFT code (128 atoms): 379 s on 32 vCPUs (AMD EPYC).", "single points in PBEsol, RPBE, optB86b-vdW, in our DFT code (128 atoms): 97 s on 8 vCPUs (AMD EPYC).", "relaxations of a reference crystal or molecule in each functional, in our DFT code, 8 runs (1 to 2 atoms): 8 to 26 s each on 8 vCPUs (AMD EPYC).", "a search for forms and paths with the learned potential PET-OMat-S 1.0, which only proposes structures (129 atoms): 2,756 s on 8 vCPUs (Intel Xeon).", "a stretch of the search for the lowest path, which is many r²SCAN relaxations and elastic bands, in our DFT code (129 atoms): 1,482 s on one H100.", "r²SCAN single points at the full cutoff, on the fine mesh with a search for lower electronic states, and on the coarse mesh, in our DFT code, 5 runs (129 atoms): 38 to 87 s each on one H100.", "single points in PBEsol, RPBE, optB86b-vdW, in our DFT code (129 atoms): 59 s on one H100."]}